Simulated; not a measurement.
{"reaction": "WBr5 + SiH2Cl2 → WBr4Cl + SiH2BrCl", "what": "Exchange of ligands in the gas: Br on W changes places with Cl on the Si of SiH2Cl2.", "about": "One reaction of two uncharged molecules in the gas. The first is a precursor for atomic layer or chemical vapour deposition, a fragment of one or the product of its earlier exchanges, and the other a co-reactant, etchant, by-product or radical that it may meet. Such reactions run where doses overlap, and are only analogues of those on a surface. The reaction was listed by rule, so the same pair may react faster in another way, and its molecules may never have been made. Each is taken as a monomer, though some, such as BH3 and many of Al's, dimerise. Formulas show which atoms are joined, and no multiple bonds.", "method": {"program": "PySCF 2.15.1, in Gaussian basis sets with density fitting. Elements beyond Kr have scalar-relativistic core potentials, and lighter ones no relativity.", "search": "The learned potential OrbMol-v2 searched each molecule's shapes, conformers and spins. It sought the path from random guesses with the bonds half made, and by drawing the free molecules together, and followed each saddle down on both sides. Isomers of one complex are taken to interconvert freely.", "structures": "The lowest few forms of each molecule and the lowest path's saddles were relaxed in ωB97X-D3(BJ), in def2-TZVP with def2-SVP on C and H. So were that path's intermediates, and the reactants' complex and the deepest one where the potential binds them by over 34 kJ/mol, in one whole spin. That functional also gave the harmonic vibrations (by finite differences), the dipoles, the Mayer bond orders and the Hirshfeld charges, whose free atoms are spherical, spin-restricted Hartree–Fock ones.", "energies": "Single points on those structures in def2-TZVPD, with no counterpoise correction. ωB97M-V is the main method, and each molecule has the spin that is lowest in it. Open shells are unrestricted, and so is a singlet saddle, pair's complex or molecule with a partly filled d shell, where ωB97X-D3(BJ) finds that lower. Those states were tested for stability only in that functional, from which the others start. The d⁰ molecules of Cr, Ru and Os were tested too, unless a doubt says otherwise, but are taken as open shells only where all four functionals prefer that by 8 kJ/mol or more, since exact exchange favours it. Other singlet molecules are restricted and untested. r²SCAN has no exact exchange, and usually puts barriers too low. Spin–orbit coupling is left out, but for the levels of free O, OH and halogen atoms, which are from separate first-order PBE0 runs in our DFT code.", "CCSD(T)": "On restricted Hartree–Fock orbitals with a frozen core, in def2-TZVPP, plus MP2's change on going to def2-QZVPP. It isn't extrapolated to a complete basis. Transition metals' outer s and p shells, and the d shells of Ga to Br and In to I, are correlated in these valence bases with no counterpoise correction, which overbinds their saddles and complexes (by up to 26 kJ/mol, or 39%, in a few tests in MP2).", "thermal_terms": "Ideal gases at 1 bar, of rigid rotors with unscaled harmonic vibrations, each in one conformer. The entropy of modes under about 100 cm⁻¹ is damped by Grimme's formula. All the methods share these terms.", "rates": "Transition-state theory from the free reactants over each saddle, with Eckart's tunnelling. That is in series with their meeting, as hard spheres 5 Å across, and with the products' parting, by detailed balance with such a meeting (or for a single product, with its falling apart at kT/h). They're forward rates, in the limit of high pressure, with any complex in a steady state. An error of 10 kJ/mol changes one eightfold at 300 °C. The shared entropies' error can be tenfold too, and isn't in the spread."}, "known_errors": ["Against measurements on small molecules, ωB97M-V missed three of our five marks. Its reaction enthalpies are off by 7 kJ/mol on average (8%) in 27 cases with no transition metal, which passed, and by 20 (24%) in 14 with one, which missed. Its 16 rates of abstraction are off threefold on average, which passed. Its 12 other rates are off twentyfold, and their changes between like cases by 106%, which missed. The worst are its only two of transition metals: Ti(NMe2)4 with NH3 is ten million times too slow, for no known reason, and Fe(CO)4 with H2, which changes spin, 20,000 times too fast. Its 20 activation energies are off by 7 kJ/mol (42%), which missed. In that order CCSD(T), which lacks that Ti case, is off by 6%, 16%, elevenfold, eightfold and 21%. Four more cases have no calculated rate. Nearly all the rates are of silanes and germanes, and none is of Mo, W, Ru, Rh or Ir, nor of an exchange between centres, a silylation, an addition to an oxo or a transfer of O.", "In 47 random cases with a rate, most of them small, a separate search from other random starts gave one over ten times higher in 1 (2%), by 300,000 times, and over ten times lower in 2.", "DFT refines only the potential's lowest saddle for a stage, unless that fails. "], "molecules": {"WBr5": {"spin": "doublet", "reacting_bonds": ["W–Br 2.39 Å, order 1.20"], "charges_e": ["W +0.39"], "dipole_D": 1.19, "symmetry_number": 2}, "SiH2Cl2": {"spin": "singlet", "reacting_bonds": ["Si–Cl 2.04 Å, order 1.18"], "charges_e": ["Si +0.35"], "dipole_D": 1.23, "symmetry_number": 2}, "WBr4Cl": {"spin": "doublet", "reacting_bonds": ["W–Cl 2.21 Å, order 1.25"], "charges_e": ["W +0.41"], "dipole_D": 0.7, "symmetry_number": 2}, "SiH2BrCl": {"spin": "singlet", "reacting_bonds": ["Si–Br 2.20 Å, order 1.18"], "charges_e": ["Si +0.33"], "dipole_D": 1.2, "symmetry_number": 1}}, "reaction_enthalpy_at_298_K_kJ_mol": {"ωB97M-V": 4.4, "PW6B95-D3(BJ)": 7.1, "PBE0-D3(BJ)": 5.3, "r²SCAN-D4": 4.4, "CCSD(T)": 8.5, "range": "4.1 kJ/mol, of values near zero", "signs": "agree"}, "of_which_zero_point_kJ_mol": 0.1, "reaction_entropy_at_298_K_J_mol_K": 8.1, "ωB97M-V_reaction_free_energy_at_1_bar_kJ_mol": {"100 °C": 1.2, "200 °C": 0.2, "300 °C": -0.8, "400 °C": -1.9}, "paths": [{"whole_spin": "doublet", "tries": 192, "path": "The lowest found. A lower one may exist.", "stages": [{"saddle_between": "the reactants' complex and the products' complex, by descents in DFT", "imaginary_mode_cm-1": "131i", "enthalpy_over_the_free_reactants_at_298_K_kJ_mol": {"ωB97M-V": 63.9, "PW6B95-D3(BJ)": 52.4, "PBE0-D3(BJ)": 53.4, "r²SCAN-D4": 61.5, "range": "11.5 kJ/mol, 20% of their mean size", "signs": "agree"}, "of_which_zero_point_kJ_mol": 2.9, "entropy_at_298_K_J_mol_K": -188.2, "parting": ["W–Br 2.59 Å, order 0.64", "Si–Cl 2.31 Å, order 0.69"], "forming": ["W–Cl 2.50 Å, order 0.56", "Si–Br 2.54 Å, order 0.62"], "charge_on_the_first_reactants_atoms_e": 0.03, "spin_on_them": 0.96, "structure_Å": "W 0.00 0.00 0.00; Br -0.16 -1.91 -1.43; Br 2.36 0.35 -0.34; Br -0.30 1.70 -1.93; Br -2.38 0.25 0.31; Br 0.30 -1.25 2.03; Cl 0.12 2.21 1.17; Si -0.76 3.67 -0.38; H -0.36 4.67 0.62; H -2.18 3.30 -0.29; Cl -0.37 4.84 -2.04"}]}], "rates": {"°C": [100, 200, 300, 400], "log10_rate_constant_cm3_per_molecule_and_s": {"ωB97M-V": [-25.2, -23.2, -21.9, -20.9], "PW6B95-D3(BJ)": [-23.6, -22.0, -20.8, -20.0], "PBE0-D3(BJ)": [-23.8, -22.1, -20.9, -20.1], "r²SCAN-D4": [-24.9, -23.0, -21.7, -20.7], "range": [1.6, 1.2, 1.1, 0.9]}, "ωB97M-V_log10_chance_per_collision": [-15.6, -13.6, -12.3, -11.4], "ωB97M-V_limited_at_300_°C_by": "a saddle", "ωB97M-V_tunnelling_factor_at_the_highest_saddle": [1.0, 1.0, 1.0, 1.0]}, "doubts": ["An open 5d shell has strong spin–orbit coupling, which is left out, and can move these energies by tens of kJ/mol."], "run_times": ["search over shapes, conformers and spins, with the learned potential OrbMol-v2, 4 runs (5 to 6 atoms): 13 to 20 s each on 4 vCPUs (AMD EPYC, Intel Xeon).", "ωB97X-D3(BJ) relaxations and vibrations, and single points in four functionals, in PySCF, 2 runs (6 atoms): 6,955 to 8,581 s each on 16 vCPUs (AMD EPYC).", "ωB97X-D3(BJ) relaxations and vibrations, and single points in four functionals, in PySCF, 2 runs (5 atoms): 66 to 103 s each on 4 vCPUs (AMD EPYC).", "search for a reaction's path, with the learned potential OrbMol-v2, 2 runs (11 atoms): 275 to 437 s each on 16 vCPUs (AMD EPYC).", "ωB97X-D3(BJ) saddle search and vibrations, and single points in four functionals, in PySCF (11 atoms): 17,754 s on 16 vCPUs (Intel Xeon).", "CCSD(T) in a triple-zeta basis, and MP2 in that and a quadruple-zeta one, in PySCF, 2 runs (6 atoms): 7,500 to 10,660 s each on 32 vCPUs (AMD EPYC, Intel Xeon).", "CCSD(T) in a triple-zeta basis, and MP2 in that and a quadruple-zeta one, in PySCF, 2 runs (5 atoms): 63 to 89 s each on 4 vCPUs (AMD EPYC)."]}